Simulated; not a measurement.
{"material": "Pnma GeS(100) on C2/m Y₂Si₂O₇(010)", "family": "junctions of semiconductors and insulators", "design": {"substrate": "Y2Si2O7", "film": "GeS", "fit": 1}, "method": "One abrupt interface between two stoichiometric slabs in vacuum, at 0 K, with the film strained to the substrate. Indices are on the axes of each space group's standard setting. Each crystal was relaxed beforehand in r²SCAN+rVV10 in VASP. The learned potential PET-MAD ranked its faces and endings, and with D3 chose the arrangement, and but for magnetic metals and some other magnets set the film's thinning and inner displacements and each slab's far face, which DFT holds as they are. r²SCAN+rVV10 in our DFT code (PAW, 480 eV, dipole correction) relaxed up to 6 Å on each side of the interface, and the same atoms of each slab alone, for up to three pairs of endings. The values are those of the pair with the highest work of separation less the cost of its two cuts, which is the potential's less what the bare slabs gain in DFT. Band edges are those of the unstrained bulk crystals in HSE06, plus any spin–orbit shift from r²SCAN in VASP, lined up by the atoms' potentials in each slab's middle, and followed to the interface along any field there.", "check_against_measurements": {"summary": "The valence offsets were compared with published measurements on 103 pairs, whatever face was measured, and the conduction offsets on 40, many of them derived from measured gaps. They were 0.91 and 0.93 eV off (root mean square). Half of the valence offsets were within 0.38 eV, but 19 missed by over 1 eV, and the worst by 3.9 eV. Sorted afterwards, those with a face that is said to be made neutral by a partly filled plane, or with a warning of a field, did no better than predicting no change, and those with a gap of over 6 eV were about 1.2 eV off. The work and the dipole are unchecked. About a fifth of the library was added after this comparison: most of its magnets, ordered alloys and semimetals, every crystal of over 24 atoms, and those with Pr, Nd or a noble gas.", "properties": {"valence offset": {"bar": "missed, with a mean error in a change of 0.92 eV, against a bar of 0.35 and 1.76 for predicting no change", "least_change_taken_as_resolved": "0.95 eV"}, "conduction offset": {"bar": "missed, with a mean error in a change of 0.70 eV, against a bar of 0.35 and 1.42 for predicting no change", "least_change_taken_as_resolved": "0.95 eV"}}}, "warnings": ["Nothing tests how far the two crystals would react in time, or whether this interface could be grown. Other faces, endings or oxygen contents can give very different values."], "caution": "Some of these results are doubtful; see the notes after them.", "substrate": {"formula": "Y2Si2O7", "space_group": "C2/m", "lattice_lengths_A": [6.876, 8.965, 4.718], "face": "(010)", "cells_in_the_ending": 1, "outer_planes_before_relaxing": "Y, O₂ at 0.4 Å, Si₂O₃ at 1.7 Å", "on_the_relaxed_bare_face": "each element's outermost atom lies at a depth of 0.0 Å for Y, 0.1 Å for O and 1.4 Å for Si", "hse06_gap_eV": 6.62, "r2scan_rvv10_gap_without_spin_orbit_coupling_eV": 5.37, "spin_orbit_coupling_included": true, "bare_ionisation_energy_eV": 6.27, "bare_electron_affinity_eV": -0.34}, "film": {"formula": "GeS", "space_group": "Pnma", "lattice_lengths_A": [10.519, 3.602, 4.409], "face": "(100)", "cells_in_the_ending": 1, "outer_planes_before_relaxing": "GeS, GeS at 2.5 Å", "on_the_relaxed_bare_face": "each element's outermost atom lies at a depth of 0.0 Å for Ge and 0.3 Å for S", "note": "The lattice lengths are the unstrained crystal's, and the bare levels the strained film's.", "hse06_gap_eV": 1.69, "r2scan_rvv10_gap_without_spin_orbit_coupling_eV": 1.3, "spin_orbit_coupling_included": true, "bare_ionisation_energy_eV": 5.08, "bare_electron_affinity_eV": 3.39}, "fit": "4 cells of GeS(100) on 2 of Y₂Si₂O₇(010), with [010] along [101], in 63.5 Å² and 190 atoms; the film is strained by +4.9% and −4.6% in the plane and +0.1% along its normal", "values": {"valence_offset_eV": 3.12, "conduction_offset_eV": -1.81, "work_of_separation_J_per_m2": 0.86, "shortest_distance_across_A": 1.9, "interface_dipole_eV": 1.92, "alignment": "straddling (type I), with the lower conduction edge in GeS and the higher valence edge in GeS"}, "standard_errors": {}, "definitions": {"valence_offset_eV": "The film's valence edge less the substrate's.", "conduction_offset_eV": "The film's conduction edge less the substrate's.", "work_of_separation_J_per_m2": "The energy to part the interface into two relaxed slabs, with the film still strained.", "shortest_distance_across_A": "The shortest distance between an atom of the substrate and one of the film.", "interface_dipole_eV": "How far joining raises the film's levels against the substrate's, from where a common vacuum level puts them."}, "search": ["the learned potential PET-MAD, with D3's dispersion, relaxed 32 placings, and has a work of separation of 0.85 J/m² for this one", "Y₂Si₂O₇ ends, before relaxing and in one cell of its face, in Y, O₂ at 0.4 Å, Si₂O₃ at 1.7 Å", "GeS ends, before relaxing and in one cell of its face, in GeS, GeS at 2.5 Å"], "other_endings": [], "bonding": "shortest distance across 1.90 Å (Ge–O, the film's atom first); contacts within 1.17 times their covalent radii and 0.7 Å of both atoms' shortest: Ge–O 3.1 per nm² at 1.90–1.94 Å, S–Y 4.7 per nm² at 2.78–3.12 Å, Ge–Y 4.7 per nm² at 2.95–3.52 Å", "structure": {"cell_A": [[3.319, 6.732, 0.0], [-6.116, 6.732, 0.0], [0.0, 0.0, 60.48]], "symbols": "Y O O Si Si O O O O O Y Y O O Si Si O O O O O Y Y O O Si Si O O O O O Y Y O O Si Si O O O O O Y Y O O Si Si O O O O O Y Y O O Si Si O O O O O Y Y O O Si Si O O O O O Y Y O O Si Si O O O O O Y Y O O Si Si O O O O O Y Y O O Si Si O O O O O Y Ge S S Ge Ge S S Ge Ge S S Ge Ge S S Ge Ge S S Ge Ge S S Ge Ge S S Ge Ge S S Ge Ge S S Ge Ge S S Ge Ge S S Ge Ge S S Ge Ge S S Ge Ge S S Ge Ge S S Ge Ge S S Ge Ge S S Ge Ge S S Ge Ge S S Ge Ge S S Ge", "substrate_atoms": 110, "positions_from_the_learned_potential_A": [[-0.7, 3.37, 6.64], [0.86, 1.82, 6.7], [-3.66, 11.65, 6.69], [1.68, 5.27, 8.06], [-4.48, 8.19, 8.06], [-3.76, 6.73, 8.07], [0.42, 4.23, 8.22], [-3.22, 9.24, 8.22], [-3.5, 11.9, 9.42], [0.71, 1.57, 9.42], [-0.7, 3.37, 9.95], [0.0, 0.0, 10.86], [0.02, 4.97, 11.3], [-2.82, 8.5, 11.3], [-3.74, 8.63, 12.63], [0.95, 4.84, 12.63], [1.66, 3.37, 12.63], [-4.94, 7.54, 12.63], [2.14, 5.93, 12.63], [-2.82, 8.51, 13.97], [0.02, 4.96, 13.97], [0.0, 0.0, 14.37], [-0.7, 3.37, 15.38], [0.72, 1.59, 15.77], [-3.52, 11.88, 15.77], [1.68, 5.26, 17.11], [-4.47, 8.2, 17.11], [-3.76, 6.73, 17.11], [0.48, 4.17, 17.11], [-3.27, 9.29, 17.11], [-3.52, 11.88, 18.45], [0.72, 1.59, 18.45], [-0.7, 3.37, 18.85], [0.0, 0.0, 19.86], [0.02, 4.96, 20.26], [-2.82, 8.51, 20.26], [-3.74, 8.63, 21.6], [0.95, 4.84, 21.6], [-4.46, 10.1, 21.6], [-4.94, 7.54, 21.6], [2.14, 5.93, 21.6], [-2.83, 8.5, 22.94], [0.03, 4.96, 22.93], [-6.11, 6.73, 23.32], [-0.64, 3.35, 24.31], [-5.33, 8.31, 24.74], [2.51, 5.12, 24.67], [1.61, 5.33, 26.0], [-4.42, 8.13, 26.08], [-3.57, 6.76, 25.94], [0.5, 4.16, 26.17], [-3.32, 9.32, 26.21], [2.63, 5.44, 27.3], [-5.43, 8.09, 27.39], [-0.79, 3.36, 27.73], [-2.1, 10.1, 6.64], [-0.54, 8.56, 6.7], [-2.26, 4.91, 6.69], [-3.04, 5.27, 8.06], [0.24, 8.19, 8.06], [0.96, 6.73, 8.07], [-0.98, 10.96, 8.22], [-1.82, 2.5, 8.22], [-2.1, 5.16, 9.42], [-0.69, 8.3, 9.42], [-2.1, 10.1, 9.95], [-1.4, 6.73, 10.86], [-1.38, 11.7, 11.3], [-1.42, 1.76, 11.3], [0.98, 8.63, 12.63], [-3.77, 4.84, 12.63], [-3.06, 3.37, 12.63], [-0.22, 7.54, 12.63], [-2.57, 5.93, 12.63], [-1.42, 1.78, 13.97], [-1.38, 11.69, 13.97], [-1.4, 6.73, 14.37], [-2.1, 10.1, 15.38], [-0.68, 8.32, 15.77], [-2.12, 5.14, 15.77], [-3.04, 5.26, 17.11], [0.25, 8.2, 17.11], [0.96, 6.73, 17.11], [-0.92, 10.91, 17.11], [-1.87, 2.56, 17.11], [-2.12, 5.14, 18.45], [-0.68, 8.32, 18.45], [-2.1, 10.1, 18.85], [-1.4, 6.73, 19.86], [-1.38, 11.69, 20.26], [-1.42, 1.78, 20.26], [0.98, 8.63, 21.6], [-3.77, 4.84, 21.6], [-3.06, 3.37, 21.6], [-0.22, 7.54, 21.6], [-2.57, 5.93, 21.6], [-1.41, 1.78, 22.93], [-1.38, 11.68, 22.94], [-1.4, 6.73, 23.35], [-2.16, 10.11, 24.33], [-0.72, 8.42, 24.7], [-2.07, 5.06, 24.73], [-3.0, 5.24, 26.06], [0.2, 8.23, 26.04], [0.77, 6.71, 25.88], [-1.01, 11.01, 26.03], [-1.79, 2.45, 26.02], [-2.2, 4.94, 27.42], [-0.61, 8.5, 27.39], [-2.0, 10.11, 27.78], [-3.52, 8.43, 53.84], [-1.26, 9.43, 53.56], [-4.02, 8.59, 51.5], [1.49, 4.21, 51.23], [-2.38, 7.99, 48.49], [-2.97, 10.34, 48.21], [0.37, 2.77, 46.13], [-3.49, 10.52, 45.85], [-3.38, 8.48, 43.22], [-1.13, 9.5, 42.94], [-3.9, 8.66, 40.86], [1.62, 4.27, 40.58], [-2.38, 7.99, 37.96], [-2.97, 10.34, 37.68], [0.37, 2.77, 35.6], [-3.49, 10.52, 35.32], [-3.4, 8.58, 32.43], [-1.09, 9.58, 32.44], [-3.7, 8.78, 30.04], [1.54, 4.2, 30.03], [-1.86, 11.79, 53.84], [-2.92, 6.07, 53.56], [-2.36, 11.96, 51.5], [-0.17, 0.84, 51.23], [-4.04, 4.63, 48.49], [-4.63, 6.98, 48.21], [2.03, 6.13, 46.13], [-5.15, 7.15, 45.85], [-1.72, 11.85, 43.22], [-2.79, 6.14, 42.94], [-2.24, 12.03, 40.86], [-0.04, 0.91, 40.58], [-4.04, 4.63, 37.96], [-4.63, 6.98, 37.68], [2.03, 6.13, 35.6], [-5.15, 7.15, 35.32], [-1.78, 12.02, 32.5], [-2.86, 6.18, 32.34], [-2.32, 12.05, 29.95], [2.77, 6.98, 28.42], [-1.29, 3.38, 53.84], [0.97, 4.39, 53.56], [-1.79, 3.54, 51.5], [-2.4, 5.89, 51.23], [-0.15, 2.94, 48.49], [-0.75, 5.29, 48.21], [-3.52, 4.45, 46.13], [-1.26, 5.47, 45.85], [-1.16, 3.43, 43.22], [1.1, 4.45, 42.94], [-1.67, 3.61, 40.86], [-2.27, 5.96, 40.58], [-0.15, 2.94, 37.96], [-0.75, 5.29, 37.68], [-3.52, 4.45, 35.6], [-1.26, 5.47, 35.32], [-1.07, 3.29, 32.73], [1.17, 4.44, 32.32], [-1.71, 3.62, 30.34], [-2.38, 6.03, 29.98], [0.37, 6.74, 53.84], [-0.69, 1.02, 53.56], [-0.13, 6.91, 51.5], [-0.74, 9.26, 51.23], [1.51, 6.31, 48.49], [0.91, 8.66, 48.21], [-1.86, 7.82, 46.13], [0.4, 8.84, 45.85], [0.5, 6.8, 43.22], [-0.56, 1.09, 42.94], [-0.02, 6.98, 40.86], [-0.61, 9.32, 40.58], [1.51, 6.31, 37.96], [0.91, 8.66, 37.68], [-1.86, 7.82, 35.6], [0.4, 8.84, 35.32], [0.59, 6.84, 32.67], [-0.58, 1.06, 32.28], [-0.1, 6.98, 30.33], [-0.6, 9.26, 30.22]], "relaxed_positions_A": [[-0.7, 3.37, 6.64], [0.86, 1.82, 6.7], [-3.66, 11.65, 6.69], [1.68, 5.27, 8.06], [-4.48, 8.19, 8.06], [-3.76, 6.73, 8.07], [0.42, 4.23, 8.22], [-3.22, 9.24, 8.22], [-3.5, 11.9, 9.42], [0.71, 1.57, 9.42], [-0.7, 3.37, 9.95], [0.0, 0.0, 10.86], [0.02, 4.97, 11.3], [-2.82, 8.5, 11.3], [-3.74, 8.63, 12.63], [0.95, 4.84, 12.63], [1.66, 3.37, 12.63], [-4.94, 7.54, 12.63], [2.14, 5.93, 12.63], [-2.82, 8.51, 13.97], [0.02, 4.96, 13.97], [0.0, 0.0, 14.37], [-0.7, 3.37, 15.38], [0.72, 1.59, 15.77], [-3.52, 11.88, 15.77], [1.68, 5.26, 17.11], [-4.47, 8.2, 17.11], [-3.76, 6.73, 17.11], [0.48, 4.17, 17.11], [-3.27, 9.29, 17.11], [-3.52, 11.88, 18.45], [0.72, 1.59, 18.45], [-0.7, 3.37, 18.85], [0.0, 0.0, 19.86], [0.02, 4.96, 20.26], [-2.82, 8.51, 20.26], [-3.74, 8.63, 21.6], [0.95, 4.84, 21.6], [-4.46, 10.1, 21.6], [-4.94, 7.54, 21.6], [2.14, 5.93, 21.6], [-2.83, 8.5, 22.93], [0.02, 4.96, 22.93], [-6.11, 6.73, 23.32], [-0.63, 3.34, 24.31], [-5.31, 8.31, 24.73], [2.49, 5.11, 24.66], [1.59, 5.32, 26.0], [-4.4, 8.12, 26.07], [-3.51, 6.77, 25.91], [0.49, 4.14, 26.19], [-3.31, 9.33, 26.21], [2.62, 5.44, 27.28], [-5.4, 8.05, 27.38], [-0.81, 3.32, 27.74], [-2.1, 10.1, 6.64], [-0.54, 8.56, 6.7], [-2.26, 4.91, 6.69], [-3.04, 5.27, 8.06], [0.24, 8.19, 8.06], [0.96, 6.73, 8.07], [-0.98, 10.96, 8.22], [-1.82, 2.5, 8.22], [-2.1, 5.16, 9.42], [-0.69, 8.3, 9.42], [-2.1, 10.1, 9.95], [-1.4, 6.73, 10.86], [-1.38, 11.7, 11.3], [-1.42, 1.76, 11.3], [0.98, 8.63, 12.63], [-3.77, 4.84, 12.63], [-3.06, 3.37, 12.63], [-0.22, 7.54, 12.63], [-2.57, 5.93, 12.63], [-1.42, 1.78, 13.97], [-1.38, 11.69, 13.97], [-1.4, 6.73, 14.37], [-2.1, 10.1, 15.38], [-0.68, 8.32, 15.77], [-2.12, 5.14, 15.77], [-3.04, 5.26, 17.11], [0.25, 8.2, 17.11], [0.96, 6.73, 17.11], [-0.92, 10.91, 17.11], [-1.87, 2.56, 17.11], [-2.12, 5.14, 18.45], [-0.68, 8.32, 18.45], [-2.1, 10.1, 18.85], [-1.4, 6.73, 19.86], [-1.38, 11.69, 20.26], [-1.42, 1.78, 20.26], [0.98, 8.63, 21.6], [-3.77, 4.84, 21.6], [-3.06, 3.37, 21.6], [-0.22, 7.54, 21.6], [-2.57, 5.93, 21.6], [-1.4, 1.77, 22.93], [-1.39, 11.68, 22.93], [-1.4, 6.73, 23.37], [-2.17, 10.11, 24.32], [-0.72, 8.43, 24.69], [-2.07, 5.03, 24.71], [-3.0, 5.23, 26.04], [0.2, 8.23, 26.02], [0.73, 6.69, 25.85], [-1.02, 11.03, 26.0], [-1.78, 2.42, 25.99], [-2.22, 4.9, 27.41], [-0.59, 8.53, 27.38], [-1.98, 10.13, 27.77], [-3.53, 8.52, 53.75], [-1.27, 9.53, 53.48], [-4.03, 8.69, 51.42], [1.48, 4.3, 51.14], [-2.39, 8.09, 48.41], [-2.98, 10.44, 48.13], [0.36, 2.86, 46.04], [-3.5, 10.61, 45.77], [-3.39, 8.58, 43.14], [-1.14, 9.6, 42.86], [-3.91, 8.76, 40.78], [1.61, 4.37, 40.5], [-2.39, 8.09, 37.88], [-2.98, 10.44, 37.6], [0.36, 2.86, 35.51], [-3.5, 10.61, 35.24], [-3.41, 8.62, 32.4], [-1.12, 9.62, 32.43], [-3.71, 8.8, 30.01], [1.55, 4.24, 30.02], [-1.87, 11.89, 53.75], [-2.92, 6.16, 53.48], [-2.37, 12.05, 51.42], [-0.18, 0.93, 51.14], [-4.05, 4.72, 48.41], [-4.64, 7.07, 48.13], [2.02, 6.23, 46.04], [-5.16, 7.25, 45.77], [-1.73, 11.94, 43.14], [-2.8, 6.23, 42.86], [-2.25, 12.12, 40.78], [-0.05, 1.0, 40.5], [-4.05, 4.72, 37.88], [-4.64, 7.07, 37.6], [2.02, 6.23, 35.51], [-5.16, 7.25, 35.24], [-1.8, 12.08, 32.46], [-2.88, 6.22, 32.32], [-2.33, 12.08, 29.93], [2.78, 6.98, 28.39], [-1.3, 3.47, 53.75], [0.96, 4.48, 53.48], [-1.8, 3.64, 51.42], [-2.41, 5.98, 51.14], [-0.16, 3.04, 48.41], [-0.75, 5.39, 48.13], [-3.53, 4.55, 46.04], [-1.27, 5.56, 45.77], [-1.16, 3.53, 43.14], [1.09, 4.55, 42.86], [-1.68, 3.71, 40.78], [-2.28, 6.05, 40.5], [-0.16, 3.04, 37.88], [-0.75, 5.39, 37.6], [-3.53, 4.55, 35.51], [-1.27, 5.56, 35.24], [-1.04, 3.33, 32.73], [1.18, 4.47, 32.31], [-1.7, 3.65, 30.35], [-2.36, 6.07, 29.98], [0.36, 6.84, 53.75], [-0.7, 1.11, 53.48], [-0.14, 7.0, 51.42], [-0.75, 9.35, 51.14], [1.5, 6.4, 48.41], [0.91, 8.75, 48.13], [-1.87, 7.91, 46.04], [0.39, 8.93, 45.77], [0.49, 6.89, 43.14], [-0.57, 1.18, 42.86], [-0.02, 7.07, 40.78], [-0.62, 9.42, 40.5], [1.5, 6.4, 37.88], [0.91, 8.75, 37.6], [-1.87, 7.91, 35.51], [0.39, 8.93, 35.24], [0.6, 6.87, 32.68], [-0.55, 1.09, 32.29], [-0.07, 7.0, 30.34], [-0.57, 9.29, 30.22]], "largest_force_eV_per_A": 0.041}, "notes_on_the_results": {"warnings": ["The joined cell has rearranged, moving an atom of Ge in GeS by 1.8 Å, and another search could end elsewhere.", "The crystals have begun to react or mix, and the values include that. These atoms have lost at least half of their shortest bonds to their own crystal, and are bonded to the other: 1 Ge of GeS (from S to O)."]}, "run_times": ["structure search with the learned potential PET-MAD and D3 (190 atoms): 360 s on 16 vCPUs (AMD EPYC).", "r²SCAN+rVV10 potentials and edges of a bulk crystal in our DFT code, 2 runs (8 to 11 atoms): 6 s each on 16 vCPUs (AMD EPYC, Intel Xeon).", "HSE06 band edges of a bulk crystal in our DFT code, 2 runs (8 to 11 atoms): 6 to 8 s each on 16 vCPUs (AMD EPYC).", "r²SCAN+rVV10 relaxation of a slab in our DFT code, 3 runs (80 to 190 atoms): 43 to 566 s each on 16 vCPUs (Intel Xeon).", "r²SCAN+rVV10 single point of a slab in our DFT code (190 atoms): 414 s on 60 vCPUs (Intel Xeon).", "r²SCAN+rVV10 single point of a slab in our DFT code, 2 runs (80 to 110 atoms): 68 to 80 s each on 16 vCPUs (AMD EPYC, Intel Xeon)."]}